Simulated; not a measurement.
{"formula": "Ac3Ru2O10", "space_group": "C2/m", "property": "orbital make-up of the electronic states", "method": {"name": "r²SCAN, with Löwdin's projections of the states", "program": "our DFT code", "known_error": "In our tests on 61 crystals, our DFT code and VASP agreed within 0.05 eV on a centre and 1 point on a share nine times in ten, but another choice of orbitals often changes a share by 10 to 60% of itself, and typically moves a centre by 0.1 eV, or by 0.3 for an early metal's d and 0.7 for a metal's p."}, "notes": ["Our DFT code projects the states on free atoms' orbitals, made orthogonal by Löwdin's method, and our own script averages over energy, so counts and shares are approximate.", "A shell's centre is the mean energy of the middle 80% of its filled states, over all its element's atoms, and its marks are the means around their 10% and 90% points. Its count includes its share of the bonds, so a formally empty shell has one too.", "What a shell has below the lowest energy that is counted, as in the 2s bands of N, O and F, is left out, so its count can be short.", "Energies are from the Fermi level, and states are counted down to −12 eV. A shell may have gaps between its marks, so its centre is a mean and needn't be a level. Weight in a distant band can pull a mark far out, and the centre too.", "Densities of states are of both spins, and are converged to about 5%, except beside narrow peaks and in dips. Those at the Fermi level are averaged over about 0.1 eV, so beside a steep edge they take in its tail.", "The rest of the states lies in shells that aren't named, such as most elements' outer s, or in no orbital, as between the atoms. Most metals' empty p shells aren't projected on, so their neighbours' counts and shares take in part of that weight.", "The d shell of Ac is wide enough to take in part of the neighbours' states, so its weight in the filled states and at the Fermi level can be too high.", "The f shell of Ac is empty in the free atom, so its count is mixed in from other states, and its weight in the filled states and at the Fermi level depends much on the projection.", "The values leave out spin–orbit coupling.", "The remaining notes are on the crystal's structure and ground state.", "Without a U, r²SCAN can turn an insulating oxide or halide with moments into a metal.", "The magnetic orders were compared without spin–orbit coupling, which is strong on Ru, and can change which is lowest.", "r²SCAN can give a metal moments that are too large, or that the real one lacks, and can choose the wrong order."], "structure": {"cell": {"a": 8.045, "b": 8.129, "c": 7.144, "beta": 115.66}, "sites": [["Ac", "2a", 0, 0, 0], ["Ac", "4h", 0, 0.2565, 0.5], ["Ru", "4i", 0.3622, 0, 0.8187], ["O", "4i", 0.0984, 0, 0.7185], ["O", "4i", 0.317, 0, 0.5269], ["O", "4i", 0.3649, 0, 0.096], ["O", "8j", 0.1389, 0.268, 0.211]], "relaxed_in": "r²SCAN", "starting_structure": "a guess, made by putting other elements into another crystal's structure, and relaxing or resizing it with learned potentials"}, "values": {"filled_shells": {"Ac 6d": {"electrons_per_atom": 1.0, "centre_eV": -3.19, "lower_mark_eV": -5.7, "upper_mark_eV": -1.1}, "Ac 5f": {"electrons_per_atom": 0.4, "centre_eV": -2.64, "lower_mark_eV": -5.2, "upper_mark_eV": -0.9}, "Ru 4d": {"electrons_per_atom": 5.5, "centre_eV": -4.66, "lower_mark_eV": -6.2, "upper_mark_eV": -0.6}, "O 2p": {"electrons_per_atom": 4.7, "centre_eV": -2.72, "lower_mark_eV": -5.5, "upper_mark_eV": -1.0}}, "states_at_the_fermi_level_per_eV_per_atom": 0.25, "mean_states_per_eV_per_atom_in_ranges_from_the_fermi_level": {"−1.5 to 0 eV": 0.62, "−0.3 to 0 eV": 0.46, "0 to 0.3 eV": 0.22, "0 to 1.5 eV": 0.31}, "shares_at_the_fermi_level_percent": {"O 2p": 53, "Ru 4d": 39, "Ac 6d": 4, "Ac 5f": 1, "the rest": 3}, "states_at_the_fermi_level_per_eV_per_atom_of_its_element": {"Ac 6d": 0.045, "Ac 5f": 0.018, "Ru 4d": 0.72, "O 2p": 0.2}}, "ground_state": {"method": "r²SCAN", "program": "our DFT code", "energy_above_hull_meV_per_atom": 0, "magnetic_order": "antiferromagnetic"}, "notes_on_the_results": {"notes": ["Within 1.5 eV of the Fermi level the density of states, per eV and atom and averaged over about 0.1 eV, is highest (1.26) at the lower end of that range. Unaveraged, it is under 0.002, as in a gap or a very light band, from about +0.33 to +0.88 eV."]}, "run_times": {"this_property": ["Our DFT code, r²SCAN single point with density of states (30 atoms, 5×5×5 k-mesh, 900-point k-mesh for the density of states, spin-polarised): 5.3 min on 16 vCPUs (Intel Xeon)."]}}